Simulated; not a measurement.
{"material": "Fm-3m InTe(111) on Pnma MgB₄(100)", "family": "metals on semiconductors and insulators", "design": {"substrate": "MgB4", "film": "InTe", "fit": 1}, "method": "One abrupt interface between two stoichiometric slabs in vacuum, at 0 K, with the film strained to the substrate. Indices are on the axes of each space group's standard setting. Each crystal was relaxed beforehand in r²SCAN+rVV10 in VASP. The learned potential PET-MAD ranked its faces and endings, and with D3 chose the arrangement, and but for magnetic metals and some other magnets set the film's thinning and inner displacements and each slab's far face, which DFT holds as they are. r²SCAN+rVV10 in our DFT code (PAW, 480 eV, dipole correction) relaxed up to 6 Å on each side of the interface, and the same atoms of each slab alone, for up to three pairs of endings. The values are those of the pair with the highest work of separation less the cost of its two cuts, which is the potential's less what the bare slabs gain in DFT. Band edges are those of the unstrained bulk crystals in HSE06, plus any spin–orbit shift from r²SCAN in VASP, lined up by the atoms' potentials in each slab's middle, and followed to the interface along any field there.", "check_against_measurements": {"summary": "The barriers were compared with published measurements on 249 pairs, whatever face was measured and with a pair's two barriers related by its measured gap, and were 0.45 eV off for electrons and 0.53 for holes (root mean square), with the largest misses on wide gaps. Their differences between two substrates under one metal beat predicting none, though for electrons only narrowly without the gaps of over 5 eV, but those between two metals on one substrate didn't: they were 0.44 eV off against 0.38, though 70% of those measured at 0.2 eV or more had the right sign. The works were compared with those of 62 pairs, mostly from liquid drops on ceramics or glass and then raised by 28% (the median by which the solid metals' calculated surface energies exceed their liquids' measured surface tensions), and were 0.76 J/m² too high on average, most of all on nitrides, SiC and diamond, and their differences were worse than predicting none (1.04 against 0.54 J/m²). The dipole is unchecked. Where two metals' barriers were calculated to differ by 0.65 eV or more, the measured difference was typically a third of that, so a ranking of metals is the calculation's, and may not hold in real contacts. The 25 electron barriers that were calculated at 0.6 eV or less, with 1.5 eV or more for holes, were 0.5 eV too low on average. About a fifth of the library was added after this comparison: most of its magnets, ordered alloys and semimetals, every crystal of over 24 atoms, and those with Pr, Nd or a noble gas. Eleven electron barriers with those metals, seven of them Cr's, were then 0.77 eV off, or 0.43 without Cr on BN, which was 2.2 eV too low. Three more were stopped unfinished.", "properties": {"electron barrier": {"bar": "missed, with an error in a change of substrate of 0.63 eV, against a bar of 0.40 and 1.31 for predicting no change", "least_change_taken_as_resolved": "0.65 eV"}, "hole barrier": {"bar": "missed, with an error in a change of substrate of 0.80 eV, against a bar of 0.40 and 1.71 for predicting no change", "least_change_taken_as_resolved": "0.8 eV"}}, "failed": {"a barrier's change between two metals on one substrate": "an error of 0.44 eV, against a bar of 0.40 and 0.38 for predicting no change", "work of separation": "an error in a change of 1.04 J/m², against a bar of 0.45 and 0.54 for predicting no change"}}, "known_limit": "Against measurements of liquid metals on crystals with a gap, this method's works of separation did worse than predicting no change. They are those of ideal, clean faces, and can be many times the measured ones, above all on diamond, SiC and nitrides.", "warnings": ["Nothing tests how far the two crystals would react in time, or whether this interface could be grown. Other faces, endings or oxygen contents can give very different values."], "caution": "Some of these results are doubtful; see the notes after them.", "substrate": {"formula": "MgB4", "space_group": "Pnma", "lattice_lengths_A": [5.467, 4.377, 7.393], "face": "(100)", "cells_in_the_ending": 1, "outer_planes_before_relaxing": "MgB, B₂ at 0.5 Å, B at 1.0 Å, B at 1.3 Å", "on_the_relaxed_bare_face": "each element's outermost atom lies at a depth of 0.0 Å for B and 0.0 Å for Mg", "hse06_gap_eV": 0.67, "r2scan_rvv10_gap_without_spin_orbit_coupling_eV": 0.44, "spin_orbit_coupling_included": false, "bare_ionisation_energy_eV": 3.24, "bare_electron_affinity_eV": 2.57}, "film": {"formula": "InTe", "space_group": "Fm-3m", "lattice_lengths_A": [6.197, 6.197, 6.197], "face": "(111)", "cells_in_the_ending": 1, "outer_planes_before_relaxing": "In, Te at 1.8 Å", "on_the_relaxed_bare_face": "each element's outermost atom lies at a depth of 0.0 Å for In and 1.9 Å for Te", "note": "The lattice lengths are the unstrained crystal's, and the bare levels the strained film's.", "bare_work_function_eV": 4.1}, "fit": "2 cells of InTe(111) on 1 of MgB₄(100), with [10-1] along [010], in 32.4 Å² and 96 atoms; the film is strained by −0.1% and −2.6% in the plane and +1.7% along its normal", "values": {"electron_barrier_eV": 1.34, "hole_barrier_eV": -0.67, "work_of_separation_J_per_m2": 0.73, "shortest_distance_across_A": 2.33, "interface_dipole_eV": 0.19}, "standard_errors": {"electron_barrier_eV": 0.67, "hole_barrier_eV": 0.67, "interface_dipole_eV": 0.67}, "definitions": {"electron_barrier_eV": "The substrate's conduction edge less the Fermi level.", "hole_barrier_eV": "The Fermi level less the substrate's valence edge.", "work_of_separation_J_per_m2": "The energy to part the interface into two relaxed slabs, with the film still strained.", "shortest_distance_across_A": "The shortest distance between an atom of the substrate and one of the film.", "interface_dipole_eV": "How far joining raises the film's levels against the substrate's, from where a common vacuum level puts them.", "standard_errors": "Rough allowances for tied endings, a field in a slab, charge in r²SCAN's bands or a semimetal's gap on the k-mesh. They aren't statistical, and leave out the method's own error."}, "search": ["the learned potential PET-MAD, with D3's dispersion, relaxed 32 placings of 2 pairs of endings, and has a work of separation of 0.83 J/m² for this one", "MgB₄ ends, before relaxing and in one cell of its face, in MgB, B₂ at 0.5 Å, B at 1.0 Å, B at 1.3 Å", "InTe ends, before relaxing and in one cell of its face, in In, Te at 1.8 Å"], "other_endings": ["in the same DFT with InTe ending in Te, In at 1.8 Å, which ranks 0.14 J/m² behind: electron barrier 1.44 eV, hole barrier −0.77 eV, dipole +0.99 eV and work of separation 0.59 J/m², with a bare work function of 4.99 eV for InTe and Te–B nearest across (its joined cell's furthest atom, of Mg, moved 1.51 Å; less sure, for charge in r²SCAN's own bands, a negative barrier, states deep in a bare slab's gap, a rearranged joined cell and a rearranged bare slab)"], "bonding": "shortest distance across 2.33 Å (In–B, the film's atom first); contacts within 1.17 times their covalent radii and 0.7 Å of both atoms' shortest: In–B 3.1 per nm² at 2.33 Å, In–Mg 6.2 per nm² at 3.10–3.11 Å", "structure": {"cell_A": [[4.377, 0.0, 0.0], [0.0, 7.393, 0.0], [0.0, 0.0, 50.4]], "symbols": "Mg B B B B B B B B Mg Mg B B B B B B B B Mg Mg B B B B B B B B Mg Mg B B B B B B B B Mg Mg B B B B B B B B Mg Mg B B B B B B B B Mg Mg B B B B B B B B Mg Mg B B B B B B B B Mg Te In Te In Te In Te In Te In Te In Te In Te In", "substrate_atoms": 80, "positions_from_the_learned_potential_A": [[1.1, 6.39, 7.57], [1.09, 2.84, 7.58], [0.28, 4.25, 7.61], [1.9, 4.25, 7.61], [1.09, 1.24, 8.07], [3.28, 5.04, 8.04], [4.12, 0.55, 8.83], [2.45, 0.55, 8.83], [3.28, 6.38, 9.12], [3.28, 2.72, 8.79], [1.1, 4.65, 9.88], [1.09, 1.08, 9.89], [0.25, 6.91, 10.2], [1.93, 6.91, 10.2], [1.09, 2.53, 10.76], [3.28, 6.22, 10.97], [4.12, 3.22, 11.48], [2.45, 3.23, 11.48], [3.28, 4.79, 11.94], [3.28, 1.03, 11.99], [1.09, 6.37, 12.47], [1.09, 2.6, 12.51], [0.25, 4.16, 12.96], [1.93, 4.16, 12.96], [1.09, 1.13, 13.44], [3.28, 4.82, 13.76], [4.12, 0.46, 14.23], [2.44, 0.46, 14.23], [3.28, 6.3, 14.68], [3.28, 2.67, 14.72], [1.09, 4.72, 15.21], [1.09, 1.09, 15.25], [0.25, 6.93, 15.69], [1.93, 6.93, 15.69], [1.09, 2.57, 16.17], [3.28, 6.27, 16.49], [4.12, 3.23, 16.97], [2.44, 3.23, 16.97], [3.28, 4.79, 17.41], [3.28, 1.03, 17.45], [1.09, 6.37, 17.94], [1.09, 2.6, 17.98], [0.25, 4.16, 18.43], [1.93, 4.16, 18.43], [1.09, 1.13, 18.9], [3.28, 4.82, 19.22], [4.12, 0.46, 19.7], [2.44, 0.46, 19.7], [3.28, 6.3, 20.14], [3.28, 2.67, 20.19], [1.09, 4.72, 20.67], [1.09, 1.09, 20.72], [0.25, 6.93, 21.16], [1.93, 6.93, 21.16], [1.09, 2.57, 21.64], [3.28, 6.27, 21.96], [4.12, 3.23, 22.43], [2.44, 3.23, 22.43], [3.28, 4.79, 22.88], [3.28, 1.03, 22.92], [1.09, 6.38, 23.52], [1.09, 2.63, 23.48], [0.26, 4.18, 23.91], [1.93, 4.18, 23.91], [1.09, 1.19, 24.44], [3.28, 4.87, 24.65], [4.13, 0.48, 25.2], [2.44, 0.48, 25.2], [3.28, 6.32, 25.53], [3.29, 2.71, 25.5], [1.1, 4.73, 26.65], [1.09, 1.04, 26.29], [0.25, 6.89, 26.6], [1.93, 6.89, 26.6], [1.09, 2.43, 27.31], [3.28, 6.19, 27.37], [4.08, 3.19, 27.74], [2.49, 3.19, 27.74], [3.28, 4.64, 28.08], [3.3, 1.01, 28.05], [1.1, 5.83, 42.83], [3.29, 4.62, 41.41], [3.29, 7.0, 39.31], [1.1, 5.79, 37.62], [3.29, 4.56, 35.81], [3.3, 7.07, 33.96], [1.11, 5.86, 32.0], [3.3, 4.75, 30.36], [3.29, 2.13, 42.83], [1.1, 0.92, 41.41], [1.1, 3.3, 39.31], [3.29, 2.09, 37.62], [1.1, 0.86, 35.81], [1.11, 3.35, 33.93], [3.29, 2.2, 31.85], [1.11, 0.9, 30.24]], "relaxed_positions_A": [[1.1, 6.39, 7.57], [1.09, 2.84, 7.58], [0.28, 4.25, 7.61], [1.9, 4.25, 7.61], [1.09, 1.24, 8.07], [3.28, 5.04, 8.04], [4.12, 0.55, 8.83], [2.45, 0.55, 8.83], [3.28, 6.38, 9.12], [3.28, 2.72, 8.79], [1.1, 4.65, 9.88], [1.09, 1.08, 9.89], [0.25, 6.91, 10.2], [1.93, 6.91, 10.2], [1.09, 2.53, 10.76], [3.28, 6.22, 10.97], [4.12, 3.22, 11.48], [2.45, 3.23, 11.48], [3.28, 4.79, 11.94], [3.28, 1.03, 11.99], [1.09, 6.37, 12.47], [1.09, 2.6, 12.51], [0.25, 4.16, 12.96], [1.93, 4.16, 12.96], [1.09, 1.13, 13.44], [3.28, 4.82, 13.76], [4.12, 0.46, 14.23], [2.44, 0.46, 14.23], [3.28, 6.3, 14.68], [3.28, 2.67, 14.72], [1.09, 4.72, 15.21], [1.09, 1.09, 15.25], [0.25, 6.93, 15.69], [1.93, 6.93, 15.69], [1.09, 2.57, 16.17], [3.28, 6.27, 16.49], [4.12, 3.23, 16.97], [2.44, 3.23, 16.97], [3.28, 4.79, 17.41], [3.28, 1.03, 17.45], [1.09, 6.37, 17.94], [1.09, 2.6, 17.98], [0.25, 4.16, 18.43], [1.93, 4.16, 18.43], [1.09, 1.13, 18.9], [3.28, 4.82, 19.22], [4.12, 0.46, 19.7], [2.44, 0.46, 19.7], [3.28, 6.3, 20.14], [3.28, 2.67, 20.19], [1.09, 4.72, 20.67], [1.09, 1.09, 20.72], [0.25, 6.93, 21.16], [1.93, 6.93, 21.16], [1.09, 2.57, 21.64], [3.28, 6.27, 21.96], [4.12, 3.23, 22.43], [2.44, 3.23, 22.43], [3.28, 4.79, 22.88], [3.28, 1.03, 22.92], [1.09, 6.34, 23.68], [1.09, 2.63, 23.48], [0.26, 4.18, 23.87], [1.93, 4.18, 23.87], [1.09, 1.2, 24.44], [3.28, 4.87, 24.64], [4.13, 0.51, 25.22], [2.44, 0.51, 25.22], [3.28, 6.31, 25.53], [3.28, 2.8, 25.59], [1.1, 4.97, 27.58], [1.09, 1.07, 26.29], [0.26, 6.87, 26.57], [1.93, 6.87, 26.57], [1.1, 2.43, 27.37], [3.28, 6.18, 27.36], [4.09, 3.16, 27.9], [2.48, 3.16, 27.9], [3.28, 4.62, 28.16], [3.28, 0.98, 28.01], [1.1, 6.05, 42.87], [3.29, 4.84, 41.46], [3.29, 7.22, 39.36], [1.1, 6.01, 37.67], [3.29, 4.78, 35.85], [3.29, 7.22, 34.07], [1.1, 6.04, 32.22], [3.29, 4.81, 30.49], [3.29, 2.35, 42.87], [1.1, 1.14, 41.46], [1.1, 3.52, 39.36], [3.29, 2.31, 37.67], [1.1, 1.08, 35.85], [1.1, 3.55, 34.01], [3.29, 2.31, 32.06], [1.1, 1.07, 30.21]], "largest_force_eV_per_A": 0.016}, "notes_on_the_results": {"warnings": ["Alone, the slab of MgB₄ has states deep in its gap, as a face that isn't fully reconstructed does. Its bare levels, the dipole and the work may therefore be far from a real surface's, and so may the line-up where the crystals hardly bond.", "The Fermi level has reached r²SCAN's own valence band, whose carriers hold it back, so the barriers are less sure. The edges are read just behind the relaxed atoms.", "A negative barrier's size isn't reliable, since the edges were corrected after the charge had settled, and the k-mesh misses the band's extremum. It means that there is little or no barrier, and that the other is about the gap.", "The joined cell has rearranged, moving an atom of Mg in MgB₄ by 1.5 Å, and another search could end elsewhere.", "Alone, the slab of MgB₄ has rearranged, moving an atom of Mg by 1.3 Å, much as in the joined cell. Its bare levels are that slab's, and the work is measured against it."]}, "run_times": ["structure search with the learned potential PET-MAD and D3 (96 atoms): 230 s on 16 vCPUs (AMD EPYC).", "r²SCAN+rVV10 potentials and edges of a bulk crystal in our DFT code (20 atoms): 4 s on 16 vCPUs (AMD EPYC).", "HSE06 band edges of a bulk crystal in our DFT code (20 atoms): 6 s on 16 vCPUs (AMD EPYC).", "r²SCAN+rVV10 relaxation of a slab in our DFT code, 5 runs (16 to 96 atoms): 19 to 626 s each on 16 vCPUs (AMD EPYC, Intel Xeon).", "r²SCAN+rVV10 single point of a slab in our DFT code, 5 runs (16 to 96 atoms): 22 to 248 s each on 16 vCPUs (Intel Xeon)."]}